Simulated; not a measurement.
{"formula": "MgZn(SO4)2", "space_group": "P2_1/c", "property": "phonon spectrum", "method": {"name": "harmonic phonons by finite displacements in r²SCAN", "program": "Our DFT code for the forces and phonopy 4.13 for the interpolation, with our own scripts for the force constants and sums", "known_error": "In our tests of r²SCAN, 11 of 136 crystals with a measured structure had an imaginary mode, and in 7 crystals whose lowest mode was at 20i to 73i cm⁻¹, VASP's lay within 9 cm⁻¹ of it."}, "notes": ["The force constants are from frozen waves at 8 distinct wavevectors, on a superlattice that is at least 9 Å across.", "The LO–TO splitting is from Born charges and ε∞ found by perturbation theory in our DFT code with r²SCAN.", "The optical frequencies at Γ are without the shift of the longitudinal modes.", "The zone's boundary is listed only where a wave doubles the cell.", "The dispersion's lines are in the reciprocal axes of the conventional cell, and run from Γ up to the wave that doubles the primitive cell. A point with * is interpolated, which is least sure for the lowest branches, and can make a real mode imaginary. At ζ = 0 the longitudinal modes have their shift for that direction. On a superlattice under 10 Å across, a low mode with * can be off by half or more, as one was in our test of HfVGe.", "A negative frequency is an imaginary one.", "Wavevectors q are in the reciprocal axes of the conventional cell.", "The remaining notes are on the crystal's structure and ground state.", "The gap in r²SCAN is typically 20 to 30% too narrow, by our tests."], "caution": "Some of these results are doubtful; see the notes after them.", "values": {"has_imaginary_modes": true, "most_imaginary_frequency_cm-1": -45, "most_imaginary_at": "Γ", "highest_frequency_cm-1": 1274, "optical_frequencies_at_gamma_cm-1": [-45, -26, 80, 113, 113, 130, 148, 149, 153, 157, 159, 165, 170, 188, 190, 200, 200, 216, 218, 224, 225, 233, 235, 240, 255, 265, 307, 317, 319, 336, 339, 396, 414, 440, 467, 476, 477, 486, 487, 489, 496, 587, 590, 591, 594, 598, 603, 609, 613, 672, 682, 686, 699, 996, 996, 998, 1000, 1038, 1054, 1085, 1099, 1105, 1114, 1139, 1182, 1195, 1207, 1209, 1240], "highest_longitudinal_frequency_at_gamma_cm-1": 1274, "frequencies_at_zone_boundary_cm-1": {"q = (1/2, 1/2, 1/2)": [-38, -38, 83, 83, 111, 111, 128, 128, 139, 139, 149, 149, 161, 161, 174, 174, 199, 199, 203, 203, 213, 213, 226, 226, 235, 235, 246, 246, 264, 264, 311, 311, 342, 342, 385, 385, 457, 457, 484, 484, 492, 492, 502, 502, 586, 586, 595, 595, 604, 604, 610, 610, 677, 677, 698, 698, 993, 993, 1002, 1002, 1056, 1056, 1074, 1074, 1151, 1151, 1187, 1187, 1219, 1219, 1233, 1233], "q = (1/2, 0, 1/2)": [-34, -34, 98, 98, 128, 128, 137, 137, 143, 143, 155, 155, 170, 170, 173, 173, 184, 184, 199, 199, 212, 212, 220, 220, 225, 225, 245, 245, 268, 268, 317, 317, 329, 329, 385, 385, 458, 458, 486, 486, 488, 488, 500, 500, 591, 591, 596, 596, 603, 603, 607, 607, 678, 678, 698, 698, 990, 990, 1009, 1009, 1057, 1057, 1073, 1073, 1148, 1148, 1188, 1188, 1217, 1217, 1235, 1235], "q = (1/2, 0, 0)": [-23, 35, 109, 112, 120, 129, 139, 140, 146, 147, 151, 153, 165, 165, 170, 180, 182, 183, 196, 197, 200, 214, 215, 216, 219, 225, 240, 242, 265, 275, 322, 323, 325, 329, 379, 390, 465, 465, 473, 485, 490, 492, 496, 502, 591, 592, 593, 593, 598, 601, 605, 605, 685, 687, 688, 697, 989, 990, 1007, 1008, 1054, 1057, 1062, 1083, 1144, 1165, 1171, 1194, 1207, 1218, 1225, 1249], "q = (0, 1/2, 0)": [-18, -18, 62, 62, 73, 73, 127, 127, 150, 150, 158, 158, 165, 165, 169, 169, 171, 171, 196, 196, 199, 199, 230, 230, 238, 238, 247, 247, 285, 285, 331, 331, 348, 348, 410, 410, 453, 453, 481, 481, 487, 487, 493, 493, 589, 589, 593, 593, 606, 606, 609, 609, 676, 676, 694, 694, 996, 996, 1007, 1007, 1061, 1061, 1102, 1102, 1118, 1118, 1184, 1184, 1200, 1200, 1231, 1231], "q = (1/2, 1/2, 0)": [14, 14, 97, 97, 108, 108, 135, 135, 140, 140, 156, 156, 172, 172, 174, 174, 186, 186, 197, 197, 215, 215, 222, 222, 227, 227, 246, 246, 267, 267, 311, 311, 331, 331, 381, 381, 469, 469, 473, 473, 495, 495, 502, 502, 590, 590, 591, 591, 603, 603, 604, 604, 687, 687, 692, 692, 996, 996, 998, 998, 1060, 1060, 1071, 1071, 1147, 1147, 1188, 1188, 1211, 1211, 1240, 1240], "q = (0, 0, 1/2)": [20, 20, 88, 88, 97, 97, 107, 107, 125, 125, 135, 135, 154, 154, 157, 157, 195, 195, 207, 207, 219, 219, 229, 229, 235, 235, 248, 248, 280, 280, 314, 314, 356, 356, 409, 409, 463, 463, 470, 470, 485, 485, 494, 494, 589, 589, 593, 593, 599, 599, 607, 607, 690, 690, 698, 698, 997, 997, 999, 999, 1045, 1045, 1097, 1097, 1121, 1121, 1133, 1133, 1225, 1225, 1257, 1257], "q = (0, 1/2, 1/2)": [23, 23, 90, 90, 96, 96, 110, 110, 116, 116, 156, 156, 157, 157, 183, 183, 186, 186, 196, 196, 217, 217, 221, 221, 227, 227, 266, 266, 276, 276, 327, 327, 333, 333, 406, 406, 462, 462, 469, 469, 489, 489, 493, 493, 590, 590, 592, 592, 602, 602, 604, 604, 690, 690, 695, 695, 1000, 1000, 1001, 1001, 1076, 1076, 1080, 1080, 1122, 1122, 1127, 1127, 1238, 1238, 1241, 1241]}, "dispersion_cm-1": {"(ζ, 0, 0)": {"ζ = 0": [-45, 0, 0, 0, 64, 80, 113, 113, 131, 149, 153, 156, 157, 159, 165, 172, 188, 190, 200, 201, 216, 218, 224, 225, 235, 241, 255, 258, 265, 311, 317, 319, 336, 339, 396, 435, 440, 467, 476, 480, 486, 489, 496, 497, 587, 590, 594, 598, 602, 603, 609, 613, 672, 686, 690, 699, 996, 998, 999, 1000, 1038, 1054, 1088, 1099, 1105, 1133, 1139, 1195, 1207, 1209, 1240, 1267], "ζ = 1/4*": [-4, 21, 62, 68, 114, 114, 126, 128, 136, 144, 147, 158, 161, 162, 166, 172, 182, 192, 203, 207, 212, 213, 215, 222, 234, 236, 242, 246, 253, 288, 323, 325, 332, 337, 395, 396, 457, 462, 479, 483, 486, 489, 494, 503, 587, 589, 592, 594, 603, 604, 605, 607, 682, 687, 690, 698, 990, 994, 1005, 1006, 1045, 1055, 1072, 1105, 1130, 1140, 1150, 1182, 1218, 1219, 1228, 1258], "ζ = 1/2": [-23, 35, 109, 112, 120, 129, 139, 140, 146, 147, 151, 153, 165, 165, 170, 180, 182, 183, 196, 197, 200, 214, 215, 216, 219, 225, 240, 242, 265, 275, 322, 323, 325, 329, 379, 390, 465, 465, 473, 485, 490, 492, 496, 502, 591, 592, 593, 593, 598, 601, 605, 605, 685, 687, 688, 697, 989, 990, 1007, 1008, 1054, 1057, 1062, 1083, 1144, 1165, 1171, 1194, 1207, 1218, 1225, 1249]}, "(0, ζ, 0)": {"ζ = 0": [-26, -14, 0, 0, 0, 81, 113, 119, 130, 148, 150, 153, 157, 160, 165, 170, 190, 200, 200, 207, 217, 218, 224, 225, 233, 241, 253, 255, 265, 307, 319, 333, 339, 356, 409, 414, 440, 467, 477, 482, 486, 487, 492, 496, 587, 590, 591, 596, 598, 609, 609, 613, 672, 682, 686, 699, 996, 996, 998, 1014, 1038, 1085, 1099, 1105, 1114, 1119, 1182, 1187, 1195, 1209, 1217, 1240], "ζ = 1/4*": [-22, -15, 35, 39, 70, 77, 99, 133, 138, 150, 152, 158, 158, 160, 164, 172, 186, 189, 194, 205, 209, 211, 225, 231, 235, 242, 244, 251, 269, 302, 326, 333, 342, 354, 409, 412, 444, 462, 479, 482, 485, 490, 490, 496, 588, 590, 592, 595, 601, 609, 609, 611, 673, 679, 689, 698, 996, 996, 1001, 1012, 1044, 1078, 1100, 1104, 1115, 1119, 1183, 1186, 1197, 1205, 1223, 1238], "ζ = 1/2": [-18, -18, 62, 62, 73, 73, 127, 127, 150, 150, 158, 158, 165, 165, 169, 169, 171, 171, 196, 196, 199, 199, 230, 230, 238, 238, 247, 247, 285, 285, 331, 331, 348, 348, 410, 410, 453, 453, 481, 481, 487, 487, 493, 493, 589, 589, 593, 593, 606, 606, 609, 609, 676, 676, 694, 694, 996, 996, 1007, 1007, 1061, 1061, 1102, 1102, 1118, 1118, 1184, 1184, 1200, 1200, 1231, 1231]}, "(0, 0, ζ)": {"ζ = 0": [-45, 0, 0, 0, 49, 80, 113, 113, 134, 149, 153, 157, 159, 165, 169, 171, 188, 190, 200, 204, 216, 218, 224, 225, 235, 241, 243, 255, 265, 310, 317, 319, 336, 353, 396, 435, 440, 467, 476, 477, 486, 489, 490, 496, 587, 590, 591, 594, 598, 603, 609, 613, 672, 686, 699, 710, 996, 996, 998, 1000, 1038, 1054, 1086, 1099, 1105, 1121, 1139, 1195, 1207, 1209, 1240, 1269], "ζ = 1/4*": [-31, 30, 48, 54, 69, 86, 109, 125, 137, 137, 145, 148, 149, 154, 162, 168, 178, 200, 205, 210, 216, 223, 227, 232, 234, 236, 241, 255, 264, 300, 313, 316, 349, 355, 399, 423, 451, 466, 472, 476, 485, 487, 491, 496, 588, 590, 593, 593, 598, 601, 608, 609, 680, 689, 697, 706, 996, 998, 998, 1000, 1040, 1051, 1087, 1104, 1108, 1122, 1133, 1165, 1215, 1223, 1245, 1266], "ζ = 1/2": [20, 20, 88, 88, 97, 97, 107, 107, 125, 125, 135, 135, 154, 154, 157, 157, 195, 195, 207, 207, 219, 219, 229, 229, 235, 235, 248, 248, 280, 280, 314, 314, 356, 356, 409, 409, 463, 463, 470, 470, 485, 485, 494, 494, 589, 589, 593, 593, 599, 599, 607, 607, 690, 690, 698, 698, 997, 997, 999, 999, 1045, 1045, 1097, 1097, 1121, 1121, 1133, 1133, 1225, 1225, 1257, 1257]}}, "density_of_states": {"bin_width_cm-1": 100, "percent_of_modes": [4, 20, 15, 8, 11, 7, 10, 0, 0, 3, 8, 6, 6], "percent_imaginary": 1.8}, "mean_frequency_cm-1": null, "zero_point_energy_meV_per_atom": null, "vibrational_entropy_J_per_K_mol_atoms": null, "isochoric_heat_capacity_J_per_K_mol_atoms": null}, "structure": {"cell": {"a": 4.77, "b": 8.606, "c": 8.081, "beta": 124.26}, "sites": [["Mg", "2a", 0, 0, 0], ["Zn", "2d", 0.5, 0, 0.5], ["S", "4e", 0.2817, 0.1784, 0.7535], ["O", "4e", -0.0063, 0.1248, 0.7611], ["O", "4e", 0.2334, 0.1218, 0.5674], ["O", "4e", 0.2898, 0.1473, 0.2461], ["O", "4e", 0.399, 0.6276, 0.5671]], "relaxed_in": "r²SCAN", "starting_structure": "a guess, made by putting other elements into another crystal's structure, and relaxing or resizing it with learned potentials"}, "ground_state": {"method": "r²SCAN", "program": "our DFT code", "energy_above_hull_meV_per_atom": 2, "magnetic_order": "none"}, "notes_on_the_results": {"notes": ["There are imaginary modes at 5 of the 8 wavevectors that were calculated. The lowest calculated mode is 45i cm⁻¹ at Γ. It has 86% of its kinetic energy on Zn. Zn moves furthest. So the crystal would distort at 0 K, unless zero-point motion prevents it. Heat can make such a structure stable, which harmonic phonons can't show.", "The sums over the modes don't count as values, since they need every mode to be real. With every imaginary mode, which is 1.8% of all, taken as a real one of the same size, the sums over the zone give a mean frequency of 505 cm⁻¹, a zero-point energy of 93.9 meV per atom, and at 298 K an entropy of 17.5 and a heat capacity of 16.0 J/(K·mol of atoms). The lowest gap in the spectrum runs from 369 to 379 cm⁻¹."]}, "run_times": {"this_property": ["Our DFT code, r²SCAN single point (24 atoms, 48 k-points): 17 s on 4 vCPUs (AMD EPYC).", "Our DFT code, r²SCAN single point, 171 runs: from 7 s (24 atoms, 48 k-points) to 28 s (48 atoms, 24 k-points) on 16 vCPUs (AMD EPYC), summing to 43 min.", "Our DFT code, r²SCAN DFPT permittivity and Born charges with their ground state (24 atoms, 36 k-points, further k-points of its own for the field's response): 25 s on 16 vCPUs (AMD EPYC).", "phonopy, phonon spectrum and thermal properties from given force constants (24 atoms): 9 s on 4 vCPUs (AMD EPYC).", "phonopy, phonon density of states from given force constants (24 atoms): 4 s on 4 vCPUs (AMD EPYC).", "phonopy, phonon dispersion from given force constants (24 atoms): 2 s on 4 vCPUs (AMD EPYC).", "Together these used 12 vCPU-hours."]}}